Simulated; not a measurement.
{"series": "On amorphous HfOF₂, one Hf atom takes 2 of a neutral base", "what_changes": "the ligand", "about": "These values are gathered from the members' own records, and the series may have further members that aren't given here. A pair of members is compared in the methods that have both. The methods disagree on it if two put it in opposite orders, each by more than any stated margin, and it's otherwise too close to tell if one is within that margin. Signs are counted likewise. A percentage is null where the mean size is within the margin. Agreement between methods doesn't show that they're right.", "quantities": [{"quantity": "the energy to take up the last ligand, in eV", "methods_and_checks": ["A model of a step in thermal atomic layer etching. Materials and reagents are varied systematically, so this pair needn't be a known or workable etch. Each value is the energy of its equation's right side less the left, so a large positive one is a very unfavourable step. What isn't in square brackets is a gas. Each gas is the one written molecule, though some would condense or form dimers, as those of Al and Ga do strongly. Plane-wave PAW DFT, with no zero-point terms. Learned potentials proposed the structures, r²SCAN+rVV10 converged them, and any other method is a single point on those. RPBE has no dispersion term, so can put a state that dispersion binds, as it does a large adsorbed molecule, far too high. This sort of step hasn't been checked against measurements on surfaces. With two or more ligands on the atom, one search alone can miss a far lower form. "], "members": [{"member": "CO", "note": "[Hf with 1 CO] + CO → [Hf with 2 CO]. It starts from a rebuilt surface, 0.24 eV below the prepared one in r²SCAN+rVV10, in which the Hf atom has moved 2.1 Å and has 6 F and 1 O as neighbours. With 2 CO, 1 of the surface's own F has gone to a new site, and that state's energy includes this, on which the methods can differ much. By a learned potential, the surface with 2 CO on its Hf atom is metastable by about 0.3 eV. Its own record lists a doubt.", "r²SCAN+rVV10": -0.33, "HSE06-D3(BJ)": -0.36, "rev-vdW-DF2": -0.36, "RPBE": -0.27}, {"member": "NH₃", "note": "[Hf with 1 NH₃] + NH₃ → [Hf with 2 NH₃]. It starts from a rebuilt surface, 0.24 eV below the prepared one in r²SCAN+rVV10, in which the Hf atom has moved 2.1 Å and has 6 F and 1 O as neighbours. With 1 NH₃, 1 of the surface's own F has gone to a new site, and that state's energy includes this, on which the methods can differ much. With 2 NH₃, 1 of the surface's own F has gone to a new site, and that state's energy includes this, on which the methods can differ much. By a learned potential, the surface with 2 NH₃ on its Hf atom is metastable by about 0.5 eV. Its own record lists a doubt.", "r²SCAN+rVV10": -1.31, "HSE06-D3(BJ)": -1.21, "rev-vdW-DF2": -1.16, "ωB97M-V": -1.29}, {"member": "PMe₃", "note": "[Hf with 1 PMe₃] + PMe₃ → [Hf with 2 PMe₃]. It starts from a rebuilt surface, 0.24 eV below the prepared one in r²SCAN+rVV10, in which the Hf atom has moved 2.1 Å and has 6 F and 1 O as neighbours. With 1 PMe₃, 1 of the surface's own F has gone to a new site, and that state's energy includes this, on which the methods can differ much. With 2 PMe₃, 1 of the surface's own F has gone to a new site, and that state's energy includes this, on which the methods can differ much. PMe₃ is trimethylphosphine. By a learned potential, the surface with 2 PMe₃ on its Hf atom is metastable by about 0.4 eV. Its own record lists a doubt.", "HSE06-D3(BJ)": -1.04, "rev-vdW-DF2": -0.8, "ωB97M-V": -0.98}, {"member": "py", "note": "[Hf with 1 py] + pyridine → [Hf with 2 py]. It starts from a rebuilt surface, 0.24 eV below the prepared one in r²SCAN+rVV10, in which the Hf atom has moved 2.1 Å and has 6 F and 1 O as neighbours. With 1 py, 1 of the surface's own F has gone to a new site, and that state's energy includes this, on which the methods can differ much. With 2 py, 1 of the surface's own F has gone to a new site, and that state's energy includes this, on which the methods can differ much. py is pyridine. Its own record lists a doubt.", "r²SCAN+rVV10": -1.44, "HSE06-D3(BJ)": -1.45, "rev-vdW-DF2": -1.32, "ωB97M-V": -1.51}]}, {"quantity": "the energy for the atom to leave with its ligands, in eV", "methods_and_checks": ["A model of a step in thermal atomic layer etching. Materials and reagents are varied systematically, so this pair needn't be a known or workable etch. Each value is the energy of its equation's right side less the left, so a large positive one is a very unfavourable step. What isn't in square brackets is a gas. Each gas is the one written molecule, though some would condense or form dimers, as those of Al and Ga do strongly. Plane-wave PAW DFT, with no zero-point terms. Learned potentials proposed the structures, r²SCAN+rVV10 converged them, and any other method is a single point on those. RPBE has no dispersion term, so can put a state that dispersion binds, as it does a large adsorbed molecule, far too high. This sort of step hasn't been checked against measurements on surfaces. With two or more ligands on the atom, one search alone can miss a far lower form. "], "members": [{"member": "CO", "note": "[Hf with 2 CO] → [vacancy] + HfF₄(CO)₂. It starts from a rebuilt surface, 0.24 eV below the prepared one in r²SCAN+rVV10, in which the Hf atom has moved 2.1 Å and has 6 F and 1 O as neighbours. With 2 CO, 1 of the surface's own F has gone to a new site, and that state's energy includes this, on which the methods can differ much. By a learned potential, the surface with 2 CO on its Hf atom is metastable by about 0.3 eV. Its own record lists a doubt.", "r²SCAN+rVV10": 3.17, "HSE06-D3(BJ)": 2.7, "rev-vdW-DF2": 2.33, "RPBE": 0.21, "ωB97M-V": 3.22}, {"member": "NH₃", "note": "[Hf with 2 NH₃] → [vacancy] + HfF₄(NH₃)₂. It starts from a rebuilt surface, 0.24 eV below the prepared one in r²SCAN+rVV10, in which the Hf atom has moved 2.1 Å and has 6 F and 1 O as neighbours. With 2 NH₃, 1 of the surface's own F has gone to a new site, and that state's energy includes this, on which the methods can differ much. By a learned potential, the surface with 2 NH₃ on its Hf atom is metastable by about 0.5 eV. Its own record lists a doubt.", "r²SCAN+rVV10": 3.84, "HSE06-D3(BJ)": 3.35, "rev-vdW-DF2": 2.98, "RPBE": 0.77, "ωB97M-V": 3.9}, {"member": "PMe₃", "note": "[Hf with 2 PMe₃] → [vacancy] + HfF₄(PMe₃)₂. It starts from a rebuilt surface, 0.24 eV below the prepared one in r²SCAN+rVV10, in which the Hf atom has moved 2.1 Å and has 6 F and 1 O as neighbours. With 2 PMe₃, 1 of the surface's own F has gone to a new site, and that state's energy includes this, on which the methods can differ much. By a learned potential, the surface with 2 PMe₃ on its Hf atom is metastable by about 0.4 eV. Its own record lists a doubt.", "r²SCAN+rVV10": 3.79, "HSE06-D3(BJ)": 3.39, "rev-vdW-DF2": 2.74, "RPBE": -0.4, "ωB97M-V": 3.9}, {"member": "py", "note": "[Hf with 2 py] → [vacancy] + HfF₄(py)₂. It starts from a rebuilt surface, 0.24 eV below the prepared one in r²SCAN+rVV10, in which the Hf atom has moved 2.1 Å and has 6 F and 1 O as neighbours. With 2 py, 1 of the surface's own F has gone to a new site, and that state's energy includes this, on which the methods can differ much. Its own record lists a doubt.", "r²SCAN+rVV10": 3.95, "HSE06-D3(BJ)": 3.49, "rev-vdW-DF2": 2.94, "RPBE": -0.03, "ωB97M-V": 4.07}], "agreement": {"margin": 0.03, "all methods but RPBE": {"on_each_member's_sign": {"agree": 4, "disagree": 0}, "on_each_pair's_order": {"agree": 4, "disagree": 2}}, "all methods": {"on_each_member's_sign": {"agree": 2, "disagree": 1, "too_close_to_tell": 1}, "on_each_pair's_order": {"agree": 2, "disagree": 4}}, "HSE06-D3(BJ) against r²SCAN+rVV10": {"on_each_member's_sign": {"agree": 4, "disagree": 0}, "on_each_pair's_order": {"agree": 5, "disagree": 1}, "mean_difference": -0.455, "mean_absolute_difference_as_percent_of_the_mean_size": 12.3, "mean_absolute_difference_in_changes_between_members_as_percent_of_their_mean_size": 11.7}, "rev-vdW-DF2 against r²SCAN+rVV10": {"on_each_member's_sign": {"agree": 4, "disagree": 0}, "on_each_pair's_order": {"agree": 5, "disagree": 1}, "mean_difference": -0.94, "mean_absolute_difference_as_percent_of_the_mean_size": 25.5, "mean_absolute_difference_in_changes_between_members_as_percent_of_their_mean_size": 32.6}, "ωB97M-V against r²SCAN+rVV10": {"on_each_member's_sign": {"agree": 4, "disagree": 0}, "on_each_pair's_order": {"agree": 5, "disagree": 0, "too_close_to_tell": 1}, "mean_difference": 0.085, "mean_absolute_difference_as_percent_of_the_mean_size": 2.3, "mean_absolute_difference_in_changes_between_members_as_percent_of_their_mean_size": 10.9}, "RPBE against r²SCAN+rVV10": {"on_each_member's_sign": {"agree": 2, "disagree": 1, "too_close_to_tell": 1}, "on_each_pair's_order": {"agree": 3, "disagree": 3}, "mean_difference": -3.55, "mean_absolute_difference_as_percent_of_the_mean_size": 96.3, "mean_absolute_difference_in_changes_between_members_as_percent_of_their_mean_size": 192.5}}}, {"quantity": "the energy of the whole removal from this site, in eV", "methods_and_checks": ["A model of a step in thermal atomic layer etching. Materials and reagents are varied systematically, so this pair needn't be a known or workable etch. Each value is the energy of its equation's right side less the left, so a large positive one is a very unfavourable step. What isn't in square brackets is a gas. Each gas is the one written molecule, though some would condense or form dimers, as those of Al and Ga do strongly. Plane-wave PAW DFT, with no zero-point terms. Learned potentials proposed the structures, r²SCAN+rVV10 converged them, and any other method is a single point on those. RPBE has no dispersion term, so can put a state that dispersion binds, as it does a large adsorbed molecule, far too high. This sort of step hasn't been checked against measurements on surfaces. With two or more ligands on the atom, one search alone can miss a far lower form. "], "members": [{"member": "CO", "note": "[surface] + 2 CO → [vacancy] + HfF₄(CO)₂. It starts from a rebuilt surface, 0.24 eV below the prepared one in r²SCAN+rVV10, in which the Hf atom has moved 2.1 Å and has 6 F and 1 O as neighbours. Its own record lists a doubt.", "r²SCAN+rVV10": 2.53, "HSE06-D3(BJ)": 2.1, "rev-vdW-DF2": 1.75, "RPBE": 0.07, "ωB97M-V": 2.72}, {"member": "NH₃", "note": "[surface] + 2 NH₃ → [vacancy] + HfF₄(NH₃)₂. It starts from a rebuilt surface, 0.24 eV below the prepared one in r²SCAN+rVV10, in which the Hf atom has moved 2.1 Å and has 6 F and 1 O as neighbours. Its own record lists a doubt.", "r²SCAN+rVV10": 1.15, "HSE06-D3(BJ)": 0.75, "rev-vdW-DF2": 0.47, "ωB97M-V": 1.26}, {"member": "PMe₃", "note": "[surface] + 2 PMe₃ → [vacancy] + HfF₄(PMe₃)₂. It starts from a rebuilt surface, 0.24 eV below the prepared one in r²SCAN+rVV10, in which the Hf atom has moved 2.1 Å and has 6 F and 1 O as neighbours. Its own record lists a doubt.", "r²SCAN+rVV10": 1.41, "HSE06-D3(BJ)": 0.91, "rev-vdW-DF2": 0.74, "ωB97M-V": 1.6}, {"member": "py", "note": "[surface] + 2 pyridine → [vacancy] + HfF₄(py)₂. It starts from a rebuilt surface, 0.24 eV below the prepared one in r²SCAN+rVV10, in which the Hf atom has moved 2.1 Å and has 6 F and 1 O as neighbours. Its own record lists a doubt.", "r²SCAN+rVV10": 0.91, "HSE06-D3(BJ)": 0.52, "rev-vdW-DF2": 0.25, "ωB97M-V": 1.0}]}]}